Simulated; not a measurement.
{"series": "Single impacts of Cl on bare W(110), along the normal, aimed at point 1 of an evenly scattered sequence", "what_changes": "the impact's energy", "about": "These values are gathered from the members' own records, and the series may have further members that aren't given here. A pair of members is compared in the methods that have both. The methods disagree on it if two put it in opposite orders, each by more than any stated margin, and it's otherwise too close to tell if one is within that margin. Signs are counted likewise. A percentage is null where the mean size is within the margin. Agreement between methods doesn't show that they're right.", "quantities": [{"quantity": "the share of its energy that the projectile takes away, in %", "methods_and_checks": ["Each value is from one trajectory of a neutral atom into a slab at rest, by Born–Oppenheimer dynamics in VASP in the functional that is named. It hasn't been checked against measurements. The periodic cells are small, which can change what leaves and the damage. Such cells were tested against much larger ones with Ar, on a learned potential. Where either cell lost an atom off its top, both lost as many in about 70%. The counts of broken bonds differed by 28% of their mean. Bonds are judged by distance."], "members": [{"member": "5 eV", "note": "In r²SCAN: The Cl stays, and once relaxed lies 1.9 Å above the host's top, bonded to 3 W (2.46 to 2.60 Å). Nothing leaves within 704 fs. Once relaxed, the slab's remaining atoms are within 0.1 Å of their places, and no bond between them is broken or new. Its own record lists a doubt.", "r²SCAN": 0.0}, {"member": "25 eV", "note": "In r²SCAN: The Cl is reflected, and keeps 14.20 eV (56.8% of its energy). Nothing else leaves within 315 fs. No bond is left broken or new.", "r²SCAN": 56.8}]}, {"quantity": "the projectile's greatest depth beneath the host's highest atom, in Å", "methods_and_checks": ["Each value is from one trajectory of a neutral atom into a slab at rest, by Born–Oppenheimer dynamics in VASP in the functional that is named. It hasn't been checked against measurements."], "members": [{"member": "5 eV", "note": "Its own record lists a doubt.", "r²SCAN": -1.42}, {"member": "25 eV", "r²SCAN": -1.0}]}, {"quantity": "the greatest kinetic energy of any of the slab's atoms, in eV", "methods_and_checks": ["Each value is from one trajectory of a neutral atom into a slab at rest, by Born–Oppenheimer dynamics in VASP in the functional that is named. It hasn't been checked against measurements."], "members": [{"member": "5 eV", "note": "Its own record lists a doubt.", "r²SCAN": 2.37}, {"member": "25 eV", "r²SCAN": 7.53}]}, {"quantity": "the potential energy at the step with the greatest force on the projectile, in eV", "methods_and_checks": ["Single points in VASP on structures from one r²SCAN trajectory for each member, counted from the slab at rest and the projectile far away. All the methods share those structures, and what an impact leaves is partly chance, so their agreement doesn't make a jump between members a trend. No such energy has been checked against a measurement."], "members": [{"member": "5 eV", "note": "Its own record lists a doubt.", "r²SCAN": 2.29, "r²SCAN+rVV10": 2.08, "PBEsol": 1.63, "RPBE": 3.01}, {"member": "25 eV", "r²SCAN": 13.37, "r²SCAN+rVV10": 13.16, "PBEsol": 12.5, "RPBE": 14.22}], "agreement": {"margin": 0.2, "all methods": {"on_each_member's_sign": {"agree": 2, "disagree": 0}, "on_each_pair's_order": {"agree": 1, "disagree": 0}}, "r²SCAN+rVV10 against r²SCAN": {"on_each_member's_sign": {"agree": 2, "disagree": 0}, "on_each_pair's_order": {"agree": 1, "disagree": 0}, "mean_difference": -0.21, "mean_absolute_difference_as_percent_of_the_mean_size": 2.7, "mean_absolute_difference_in_changes_between_members_as_percent_of_their_mean_size": 0.0}, "PBEsol against r²SCAN": {"on_each_member's_sign": {"agree": 2, "disagree": 0}, "on_each_pair's_order": {"agree": 1, "disagree": 0}, "mean_difference": -0.765, "mean_absolute_difference_as_percent_of_the_mean_size": 9.8, "mean_absolute_difference_in_changes_between_members_as_percent_of_their_mean_size": 1.9}, "RPBE against r²SCAN": {"on_each_member's_sign": {"agree": 2, "disagree": 0}, "on_each_pair's_order": {"agree": 1, "disagree": 0}, "mean_difference": 0.785, "mean_absolute_difference_as_percent_of_the_mean_size": 10.0, "mean_absolute_difference_in_changes_between_members_as_percent_of_their_mean_size": 1.2}}}]}